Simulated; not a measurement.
{"property": "segregation of a dopant, solute or vacancy to a planar fault", "host": "GaSb", "host_structure": "zinc-blende", "fault": "intrinsic stacking fault on (1 1 1)", "guest": "Se on a site of Sb, at a charge of +1", "series": ["Guests on sites of Sb at the intrinsic stacking fault on (1 1 1) in zinc-blende GaSb"], "definition": "A segregation energy is that of the cell with the guest at a site, less that with it at the reference, 13.7 Å from the fault's middle. A negative one means that the fault binds the guest. The cell has a uniform background of opposite charge, and no free carriers. The record is for this charge alone, which needn't be the stable one. The fault is polar: in r²SCAN an electron's potential energy steps by −0.018 eV across it, as the height rises towards the cation face. So a positive guest lies 0.018 eV higher anywhere above the fault, until free carriers screen the step. Its energies are shifted to count from the crystal on the other side, with the repeated cell's own field taken out. Every method takes r²SCAN's step, so they agree more than they otherwise would.", "method": "r²SCAN, with plane waves and PAW, in a fixed periodic cell of 192 sites, in which the faults lie 28 Å apart and the guest 15.0 Å from its images. The learned potential PET-MAD, which knows no charge, relaxed 20 starts, with the guest or its neighbours pushed off each site. r²SCAN relaxed every atom, from each ideal site, shaken and without symmetry. The plane waves faded out smoothly about a cutoff of 450 eV, with Gaussian smearing of 0.01 eV, and energies are taken to zero width. The k-mesh was 2×2×1, shifted off Γ. The DFT code's search for lower electronic states ran on each final structure, and included magnetic ones. HSE06 and PBEsol repeated the main sites as single points on r²SCAN's structures, at 300 and 300 eV. The structures were scaled by 0.997 for PBEsol, which brings the pure host to that functional's own volume. There is no spin–orbit coupling, and no vibration or temperature. Neighbours are listed out to 3.24 Å, or to 1.22 times the nearest one's distance if that is more.", "known_errors": "No segregation energy has been checked against a measurement. Wider or longer cells moved ten guests' energies by 0.003 eV (3%) on average, and at most by 0.019. A search with about three times the starts, and harder shakes, changed one of 32 cases drawn at random by over 0.01 eV: an interstitial H, by 0.08. None of those guests had a lone pair.", "segregation_energy_on_the_site_nearest_the_fault's_middle_eV": {"r2SCAN": -0.009, "HSE06": -0.006, "PBEsol": -0.01}, "agreement": "Every method is within 0.01 of zero.", "sites": [{"height_ang": -0.45, "segregation_energy_eV": {"r2SCAN": -0.009, "HSE06": -0.006, "PBEsol": -0.01}, "r2SCAN": {"without_the_guest": {"stacking": "hexagonal", "neighbours_ang": "3 Ga at 2.658, 1 Ga at 2.670", "bader_charge_e": -0.39}, "neighbours_ang": "3 Ga at 2.634, 1 Ga at 2.656", "move_off_the_site_ang": 0.01, "bader_charge_e": -0.8, "gap_on_a_mesh_that_misses_the_band_edges_eV": 0.92}}, {"height_ang": 3.12, "segregation_energy_eV": {"r2SCAN": 0.01, "HSE06": 0.01, "PBEsol": 0.009}, "r2SCAN": {"without_the_guest": {"stacking": "hexagonal", "neighbours_ang": "3 Ga at 2.656, 1 Ga at 2.669", "bader_charge_e": -0.38}, "neighbours_ang": "3 Ga at 2.636, 1 Ga at 2.649", "move_off_the_site_ang": 0.0, "bader_charge_e": -0.8, "gap_on_a_mesh_that_misses_the_band_edges_eV": 0.92}}, {"height_ang": -4.0, "segregation_energy_eV": {"r2SCAN": -0.004}, "r2SCAN": {"without_the_guest": {"stacking": "cubic", "neighbours_ang": "4 Ga at 2.656", "bader_charge_e": -0.38}, "neighbours_ang": "4 Ga at 2.634", "move_off_the_site_ang": 0.01, "bader_charge_e": -0.8, "gap_on_a_mesh_that_misses_the_band_edges_eV": 0.9}}, {"height_ang": -11.08, "segregation_energy_eV": {"r2SCAN": 0.002}, "r2SCAN": {"without_the_guest": {"stacking": "cubic", "neighbours_ang": "4 Ga at 2.655", "bader_charge_e": -0.38}, "neighbours_ang": "4 Ga at 2.634", "move_off_the_site_ang": 0.0, "bader_charge_e": -0.79, "gap_on_a_mesh_that_misses_the_band_edges_eV": 0.87}}, {"height_ang": 13.74, "role": "the reference", "stands_at_eV": 0.018, "r2SCAN": {"without_the_guest": {"stacking": "cubic", "neighbours_ang": "4 Ga at 2.655", "bader_charge_e": -0.38}, "neighbours_ang": "4 Ga at 2.635", "move_off_the_site_ang": 0.0, "bader_charge_e": -0.79, "gap_on_a_mesh_that_misses_the_band_edges_eV": 0.86}}], "clean_fault_r2SCAN": {"energy_mJ_per_m2": 48.8, "expansion_along_the_normal_ang": 0.031, "volume_for_each_site_ang3": 28.86}, "perfect_crystal_r2SCAN": {"space_group": "F-43m (216)", "unstrained_cell_to_which_the_indices_refer": {"a_ang": 6.132, "b_ang": 6.132, "c_ang": 6.132, "alpha": 90.0, "beta": 90.0, "gamma": 90.0}, "bulk_modulus_at_fixed_shape_and_sites_GPa": 54, "unstrained_gap_eV": 0.42}, "structures_r2SCAN": {"about": "The atoms are those nearest the guest, in Å from it, with z along the fault's normal.", "cell_ang": [[13.009, -7.511, 0.0], [0.0, 15.021, 0.0], [0.0, 0.0, 28.356]], "at_a_height_of_-0.45_ang": ["Se 0.000 0.000 0.000", "Ga 2.149 1.241 0.879", "Ga 0.000 -2.483 0.879", "Ga -2.150 1.242 0.879", "Ga 0.001 0.001 -2.656", "Sb -2.177 -3.723 -0.023", "Sb -4.313 -0.023 -0.023", "Sb 2.137 3.747 -0.023", "Sb 4.314 -0.023 -0.023", "Sb 2.179 -3.723 -0.023", "Sb -2.135 3.748 -0.023", "Sb -2.144 1.240 3.547", "Sb 0.003 -2.478 3.547", "Sb 2.149 1.240 3.547", "Sb 0.001 -2.509 -3.533", "Sb -2.173 1.255 -3.533", "Sb 2.174 1.255 -3.533", "Ga 0.003 0.001 4.480"], "at_the_reference": ["Se 0.000 0.000 0.000", "Ga 0.001 0.001 -2.632", "Ga -2.151 -1.242 0.879", "Ga 0.001 2.485 0.878", "Ga 2.152 -1.242 0.878", "Sb 0.001 2.471 3.533", "Sb -2.140 -1.236 3.533", "Sb 2.141 -1.236 3.533", "Sb 0.001 -2.506 -3.512", "Sb -2.170 1.254 -3.512", "Sb 2.172 1.254 -3.512", "Sb -4.315 0.019 -0.016", "Sb 2.175 3.728 -0.016", "Sb 4.316 0.019 -0.016", "Sb -2.141 -3.747 -0.016", "Sb -2.174 3.729 -0.016", "Sb 2.142 -3.747 -0.016"]}, "run_times": ["r²SCAN relaxation of the perfect crystal, in the DFT code (2 atoms): 9 s on 8 vCPUs (AMD EPYC).", "r²SCAN relaxation of a fault, with single points of it and of the perfect crystal, in the DFT code, 2 runs (16 to 28 atoms): 70 to 165 s each on 16 vCPUs (AMD EPYC).", "a search of a guest's sites and forms on the learned potential PET-MAD (192 atoms): 66 s on 16 vCPUs (AMD EPYC).", "r²SCAN runs of the wide cell without a guest, in the DFT code, 2 runs (192 atoms): 94 to 234 s each on 16 vCPUs (AMD EPYC, AMD EPYC 9755).", "r²SCAN relaxation and single point of a guest at one site, in the DFT code, 5 runs (192 atoms): 558 to 1,629 s each on 16 vCPUs (AMD EPYC, Intel Xeon).", "HSE06 single points on r²SCAN's structures, in the DFT code (192 atoms): 83 s on one H100.", "PBEsol search for the perfect crystal's volume, in the DFT code (2 atoms): 5 s on 8 vCPUs (AMD EPYC).", "PBEsol single points on r²SCAN's structures, in the DFT code, 3 runs (192 atoms): 531 to 728 s each on 16 vCPUs (AMD EPYC 9755, Intel Xeon Platinum 8488C)."]}